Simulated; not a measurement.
{"material": "Im-3m V(110) on P2₁/c Ba₂TiO₄(10-1)", "family": "metals on semiconductors and insulators", "design": {"substrate": "Ba2TiO4", "film": "V", "fit": 1}, "method": "One abrupt interface between two stoichiometric slabs in vacuum, at 0 K, with the film strained to the substrate. Indices are on the axes of each space group's standard setting. Each crystal was relaxed beforehand in r²SCAN+rVV10 in VASP. The learned potential PET-MAD ranked its faces and endings, and with D3 chose the arrangement, and but for magnetic metals and some other magnets set the film's thinning and inner displacements and each slab's far face, which DFT holds as they are. r²SCAN+rVV10 in our DFT code (PAW, 480 eV, dipole correction) relaxed up to 6 Å on each side of the interface, and the same atoms of each slab alone, for up to three pairs of endings. The values are those of the pair with the highest work of separation less the cost of its two cuts, which is the potential's less what the bare slabs gain in DFT. Band edges are those of the unstrained bulk crystals in HSE06, plus any spin–orbit shift from r²SCAN in VASP, lined up by the atoms' potentials in each slab's middle, and followed to the interface along any field there.", "check_against_measurements": {"summary": "The barriers were compared with published measurements on 249 pairs, whatever face was measured and with a pair's two barriers related by its measured gap, and were 0.45 eV off for electrons and 0.53 for holes (root mean square), with the largest misses on wide gaps. Their differences between two substrates under one metal beat predicting none, though for electrons only narrowly without the gaps of over 5 eV, but those between two metals on one substrate didn't: they were 0.44 eV off against 0.38, though 70% of those measured at 0.2 eV or more had the right sign. The works were compared with those of 62 pairs, mostly from liquid drops on ceramics or glass and then raised by 28% (the median by which the solid metals' calculated surface energies exceed their liquids' measured surface tensions), and were 0.76 J/m² too high on average, most of all on nitrides, SiC and diamond, and their differences were worse than predicting none (1.04 against 0.54 J/m²). The dipole is unchecked. Where two metals' barriers were calculated to differ by 0.65 eV or more, the measured difference was typically a third of that, so a ranking of metals is the calculation's, and may not hold in real contacts. The 25 electron barriers that were calculated at 0.6 eV or less, with 1.5 eV or more for holes, were 0.5 eV too low on average. About a fifth of the library was added after this comparison: most of its magnets, ordered alloys and semimetals, every crystal of over 24 atoms, and those with Pr, Nd or a noble gas. Eleven electron barriers with those metals, seven of them Cr's, were then 0.77 eV off, or 0.43 without Cr on BN, which was 2.2 eV too low. Three more were stopped unfinished.", "properties": {"electron barrier": {"bar": "missed, with an error in a change of substrate of 0.63 eV, against a bar of 0.40 and 1.31 for predicting no change", "least_change_taken_as_resolved": "0.65 eV"}, "hole barrier": {"bar": "missed, with an error in a change of substrate of 0.80 eV, against a bar of 0.40 and 1.71 for predicting no change", "least_change_taken_as_resolved": "0.8 eV"}}, "failed": {"a barrier's change between two metals on one substrate": "an error of 0.44 eV, against a bar of 0.40 and 0.38 for predicting no change", "work of separation": "an error in a change of 1.04 J/m², against a bar of 0.45 and 0.54 for predicting no change"}}, "known_limit": "Against measurements of liquid metals on crystals with a gap, this method's works of separation did worse than predicting no change. They are those of ideal, clean faces, and can be many times the measured ones, above all on diamond, SiC and nitrides.", "warnings": ["V is taken to have no magnetic order, and so has no spin here, whether or not r²SCAN would give it a moment.", "Only those faces of Ba₂TiO₄ that have small cells were tried, so it may have one of lower energy.", "Nothing tests how far the two crystals would react in time, or whether this interface could be grown. Other faces, endings or oxygen contents can give very different values."], "caution": "Some of these results are doubtful; see the notes after them.", "substrate": {"formula": "Ba2TiO4", "space_group": "P2_1/c", "lattice_lengths_A": [6.095, 7.654, 11.82], "face": "(10-1)", "cells_in_the_ending": 1, "outer_planes_before_relaxing": "O₂, O₂ at 1.2 Å, Ba₄Ti₂ at 1.5 Å, O₂ at 1.8 Å (the cut goes through a plane of O₄, and leaves it partly filled, with O₂)", "on_the_relaxed_bare_face": "each element's outermost atom lies at a depth of 0.0 Å for O, 0.5 Å for Ba and 1.2 Å for Ti", "hse06_gap_eV": 5.76, "r2scan_rvv10_gap_without_spin_orbit_coupling_eV": 4.77, "spin_orbit_coupling_included": true, "bare_ionisation_energy_eV": 6.06, "bare_electron_affinity_eV": 0.3}, "film": {"formula": "V", "space_group": "Im-3m", "lattice_lengths_A": [2.979, 2.979, 2.979], "face": "(110)", "cells_in_the_ending": 1, "outer_planes_before_relaxing": "V, V at 2.1 Å", "note": "The lattice lengths are the unstrained crystal's, and the bare levels the strained film's.", "bare_work_function_eV": 4.76}, "fit": "12 cells of V(110) on 1 of Ba₂TiO₄(10-1), with [1-12] along [010], in 80.3 Å² and 156 atoms; the film is strained by +4.9% and +1.7% in the plane and −5.1% along its normal", "values": {"electron_barrier_eV": 0.95, "hole_barrier_eV": 4.81, "work_of_separation_J_per_m2": 1.82, "shortest_distance_across_A": 1.94, "interface_dipole_eV": 3.51}, "standard_errors": {}, "definitions": {"electron_barrier_eV": "The substrate's conduction edge less the Fermi level.", "hole_barrier_eV": "The Fermi level less the substrate's valence edge.", "work_of_separation_J_per_m2": "The energy to part the interface into two relaxed slabs, with the film still strained.", "shortest_distance_across_A": "The shortest distance between an atom of the substrate and one of the film.", "interface_dipole_eV": "How far joining raises the film's levels against the substrate's, from where a common vacuum level puts them."}, "search": ["the learned potential PET-MAD, with D3's dispersion, relaxed 32 placings, and has a work of separation of 2.03 J/m² for this one", "Ba₂TiO₄ ends, before relaxing and in one cell of its face, in O₂, O₂ at 1.2 Å, Ba₄Ti₂ at 1.5 Å, O₂ at 1.8 Å (the cut goes through a plane of O₄, and leaves it partly filled, with O₂)"], "other_endings": [], "bonding": "shortest distance across 1.94 Å (V–O, the film's atom first); contacts within 1.17 times their covalent radii and 0.7 Å of both atoms' shortest: V–O 11.2 per nm² at 1.94–2.14 Å, V–Ba 5.0 per nm² at 3.18–3.61 Å", "structure": {"cell_A": [[7.654, 0.0, 0.0], [0.0, 10.497, 0.0], [0.0, 0.0, 43.2]], "symbols": "O O O O Ba Ba Ti Ti Ba Ba O O O O O O O O Ba Ba Ti Ti Ba Ba O O O O O O O O Ba Ba Ti Ti Ba Ba O O O O O O O O Ba Ba Ti Ti Ba Ba O O O O O O O O Ba Ba Ti Ti Ba Ba O O O O O O O O Ba Ba Ti Ti Ba Ba O O O O V V V V V V V V V V V V V V V V V V V V V V V V V V V V V V V V V V V V V V V V V V V V V V V V V V V V V V V V V V V V V V V V V V V V V V V V", "substrate_atoms": 84, "positions_from_the_learned_potential_A": [[0.94, 0.41, 7.02], [4.83, 2.4, 7.14], [5.27, 5.27, 8.15], [3.7, 9.78, 7.74], [3.8, 7.31, 8.44], [6.05, 0.28, 7.97], [5.72, 3.52, 8.23], [1.97, 10.09, 8.24], [2.19, 2.6, 7.5], [0.02, 6.22, 8.67], [7.55, 3.46, 8.18], [1.31, 8.5, 8.81], [1.93, 0.83, 9.6], [5.3, 2.92, 9.89], [2.4, 5.77, 9.87], [5.89, 7.61, 9.93], [6.22, 10.44, 10.78], [7.56, 5.06, 11.09], [0.02, 2.29, 11.07], [4.98, 5.15, 11.24], [5.53, 8.81, 11.24], [1.67, 5.25, 11.43], [1.2, 8.9, 11.43], [3.81, 1.31, 11.45], [3.76, 8.92, 11.45], [2.44, 3.67, 11.88], [2.03, 6.48, 12.73], [6.31, 8.31, 12.83], [1.34, 0.73, 12.86], [5.62, 2.57, 12.96], [5.21, 5.36, 13.9], [3.91, 0.06, 14.16], [3.83, 7.77, 14.22], [6.45, 0.15, 14.27], [5.97, 3.74, 14.31], [2.14, 0.24, 14.43], [2.62, 3.82, 14.47], [0.0, 6.7, 14.51], [0.08, 3.91, 14.58], [1.38, 9.12, 14.83], [1.79, 1.41, 15.77], [5.17, 3.25, 15.87], [2.49, 6.16, 15.91], [5.86, 8.0, 16.01], [6.27, 0.29, 16.95], [7.57, 5.49, 17.2], [7.65, 2.7, 17.27], [5.03, 5.58, 17.31], [5.51, 9.17, 17.35], [1.69, 5.67, 17.47], [1.21, 9.25, 17.51], [3.82, 1.64, 17.56], [3.74, 9.34, 17.62], [2.44, 4.05, 17.88], [2.03, 6.84, 18.82], [6.31, 8.68, 18.91], [1.34, 1.09, 18.95], [5.62, 2.93, 19.05], [5.12, 5.7, 20.09], [3.89, 0.35, 20.33], [3.85, 8.11, 20.22], [6.44, 0.52, 20.25], [5.96, 4.1, 20.39], [2.12, 0.58, 20.5], [2.54, 4.24, 20.55], [7.64, 7.16, 20.67], [0.05, 4.43, 20.74], [1.42, 9.44, 20.9], [1.83, 1.82, 21.79], [5.22, 3.49, 21.92], [2.18, 6.63, 22.37], [5.63, 8.3, 22.4], [6.24, 0.58, 22.78], [7.41, 5.31, 24.02], [7.63, 2.72, 23.36], [4.96, 5.82, 23.28], [6.02, 9.54, 23.68], [1.52, 5.76, 23.9], [2.28, 9.04, 23.54], [3.91, 1.88, 23.35], [4.5, 10.01, 24.72], [2.46, 4.17, 23.99], [3.93, 7.23, 25.12], [7.6, 9.17, 24.62], [1.09, 0.77, 36.18], [7.47, 10.39, 34.32], [1.1, 0.78, 32.27], [7.47, 10.38, 30.28], [1.08, 0.8, 28.32], [7.58, 10.38, 26.22], [1.09, 3.39, 36.18], [7.47, 2.52, 34.32], [1.1, 3.4, 32.27], [7.48, 2.54, 30.3], [1.09, 3.44, 28.24], [7.43, 2.53, 26.5], [3.65, 2.51, 36.18], [2.37, 1.65, 34.32], [3.65, 2.53, 32.27], [2.39, 1.67, 30.3], [3.66, 2.55, 28.26], [2.28, 1.69, 26.49], [6.2, 1.64, 36.18], [4.92, 0.77, 34.32], [6.2, 1.65, 32.27], [4.95, 0.77, 30.29], [6.21, 1.64, 28.29], [4.98, 0.68, 26.3], [1.09, 6.01, 36.18], [7.47, 5.14, 34.32], [1.1, 6.03, 32.27], [7.48, 5.17, 30.25], [1.08, 5.98, 28.18], [7.39, 5.2, 26.0], [3.65, 5.14, 36.18], [2.37, 4.27, 34.32], [3.65, 5.15, 32.27], [2.36, 4.29, 30.26], [3.62, 5.14, 28.23], [2.44, 4.17, 25.96], [6.2, 4.26, 36.18], [4.92, 3.39, 34.32], [6.2, 4.28, 32.27], [4.91, 3.41, 30.3], [6.19, 4.28, 28.26], [4.96, 3.4, 26.41], [1.09, 8.64, 36.18], [7.47, 7.77, 34.32], [1.1, 8.65, 32.27], [7.47, 7.76, 30.25], [1.07, 8.59, 28.25], [7.52, 7.82, 26.12], [3.65, 7.76, 36.18], [2.37, 6.89, 34.32], [3.65, 7.78, 32.27], [2.37, 6.88, 30.26], [3.66, 7.76, 28.28], [2.41, 6.8, 26.22], [6.2, 6.89, 36.18], [4.92, 6.02, 34.32], [6.2, 6.9, 32.27], [4.93, 6.03, 30.28], [6.23, 6.89, 28.22], [4.96, 5.98, 26.41], [3.65, 10.39, 36.18], [2.37, 9.52, 34.32], [3.65, 10.4, 32.27], [2.38, 9.51, 30.29], [3.71, 10.42, 28.3], [2.33, 9.61, 26.65], [6.2, 9.51, 36.18], [4.92, 8.64, 34.32], [6.2, 9.52, 32.27], [4.95, 8.64, 30.27], [6.23, 9.49, 28.19], [4.83, 8.53, 26.24]], "relaxed_positions_A": [[0.94, 0.41, 7.02], [4.83, 2.4, 7.14], [5.27, 5.27, 8.15], [3.7, 9.78, 7.74], [3.8, 7.31, 8.44], [6.05, 0.28, 7.97], [5.72, 3.52, 8.23], [1.97, 10.09, 8.24], [2.19, 2.6, 7.5], [0.02, 6.22, 8.67], [7.55, 3.46, 8.18], [1.31, 8.5, 8.81], [1.93, 0.83, 9.6], [5.3, 2.92, 9.89], [2.4, 5.77, 9.87], [5.89, 7.61, 9.93], [6.22, 10.44, 10.78], [7.56, 5.06, 11.09], [0.02, 2.29, 11.07], [4.98, 5.15, 11.24], [5.53, 8.81, 11.24], [1.67, 5.25, 11.43], [1.2, 8.9, 11.43], [3.81, 1.31, 11.45], [3.76, 8.92, 11.45], [2.44, 3.67, 11.88], [2.03, 6.48, 12.73], [6.31, 8.31, 12.83], [1.34, 0.73, 12.86], [5.62, 2.57, 12.96], [5.21, 5.36, 13.9], [3.91, 0.06, 14.16], [3.83, 7.77, 14.22], [6.45, 0.15, 14.27], [5.97, 3.74, 14.31], [2.14, 0.24, 14.43], [2.62, 3.82, 14.47], [0.0, 6.7, 14.51], [0.08, 3.91, 14.58], [1.38, 9.12, 14.83], [1.79, 1.41, 15.77], [5.17, 3.25, 15.87], [2.49, 6.16, 15.91], [5.86, 8.0, 16.01], [6.27, 0.29, 16.95], [7.57, 5.49, 17.2], [7.65, 2.7, 17.27], [5.03, 5.58, 17.31], [5.51, 9.17, 17.35], [1.69, 5.67, 17.47], [1.21, 9.25, 17.51], [3.82, 1.64, 17.56], [3.74, 9.34, 17.62], [2.44, 4.05, 17.88], [2.03, 6.84, 18.82], [6.31, 8.68, 18.91], [1.34, 1.09, 18.95], [5.62, 2.93, 19.05], [5.13, 5.73, 20.02], [3.9, 0.37, 20.25], [3.85, 8.13, 20.28], [6.45, 0.54, 20.23], [5.97, 4.14, 20.37], [2.14, 0.6, 20.51], [2.57, 4.3, 20.62], [7.67, 7.19, 20.71], [0.05, 4.46, 20.7], [1.45, 9.47, 20.93], [1.9, 1.89, 21.77], [5.21, 3.58, 21.91], [2.26, 6.66, 22.33], [5.71, 8.35, 22.3], [6.3, 0.65, 22.7], [7.49, 5.42, 24.01], [7.67, 2.82, 23.32], [5.02, 5.9, 23.27], [6.05, 9.62, 23.59], [1.59, 5.83, 23.9], [2.24, 9.11, 23.68], [3.96, 1.95, 23.4], [4.57, 9.97, 24.67], [2.5, 4.2, 24.01], [3.89, 7.22, 25.09], [7.47, 9.16, 24.71], [1.03, 0.71, 36.19], [7.41, 10.34, 34.33], [1.03, 0.72, 32.28], [7.39, 10.34, 30.33], [1.01, 0.75, 28.41], [7.4, 10.38, 26.32], [1.03, 3.34, 36.19], [7.41, 2.47, 34.33], [1.03, 3.35, 32.28], [7.42, 2.5, 30.32], [1.06, 3.43, 28.27], [7.36, 2.47, 26.48], [3.58, 2.46, 36.19], [2.31, 1.59, 34.33], [3.59, 2.47, 32.28], [2.34, 1.64, 30.36], [3.63, 2.55, 28.34], [2.23, 1.74, 26.56], [6.13, 1.59, 36.19], [4.86, 0.72, 34.33], [6.14, 1.6, 32.28], [4.88, 0.73, 30.35], [6.14, 1.61, 28.32], [4.85, 0.66, 26.33], [1.03, 5.96, 36.19], [7.41, 5.09, 34.33], [1.03, 5.97, 32.28], [7.44, 5.11, 30.26], [1.06, 5.93, 28.18], [7.35, 5.17, 26.04], [3.58, 5.09, 36.19], [2.31, 4.22, 34.33], [3.59, 5.1, 32.28], [2.31, 4.26, 30.3], [3.61, 5.13, 28.26], [2.46, 4.15, 25.98], [6.13, 4.21, 36.19], [4.86, 3.34, 34.33], [6.14, 4.22, 32.28], [4.86, 3.38, 30.33], [6.18, 4.28, 28.29], [4.94, 3.37, 26.46], [1.03, 8.59, 36.19], [7.41, 7.72, 34.33], [1.03, 8.6, 32.28], [7.4, 7.71, 30.27], [0.98, 8.51, 28.33], [7.55, 7.76, 26.17], [3.58, 7.71, 36.19], [2.31, 6.84, 34.33], [3.59, 7.72, 32.28], [2.31, 6.83, 30.28], [3.6, 7.71, 28.34], [2.4, 6.85, 26.28], [6.13, 6.84, 36.19], [4.86, 5.97, 34.33], [6.14, 6.85, 32.28], [4.9, 5.99, 30.29], [6.19, 6.85, 28.2], [4.94, 5.97, 26.4], [3.58, 10.33, 36.19], [2.31, 9.47, 34.33], [3.59, 10.35, 32.28], [2.31, 9.47, 30.35], [3.67, 10.39, 28.4], [2.23, 9.65, 26.82], [6.13, 9.46, 36.19], [4.86, 8.59, 34.33], [6.14, 9.47, 32.28], [4.91, 8.59, 30.32], [6.15, 9.46, 28.24], [4.69, 8.57, 26.29]], "largest_force_eV_per_A": 0.061}, "notes_on_the_results": {"warnings": ["The slab of Ba₂TiO₄ carries a field, by which its levels are put 0.25 eV lower at the interface than in its middle. The values are less sure for that.", "Ba₂TiO₄'s bare levels, and so the dipole, are those of its partly filled plane, and may be far from a real surface's. So may the line-up, where the crystals hardly bond.", "The joined cell has rearranged, moving an atom of O in Ba₂TiO₄ by 1.9 Å, and another search could end elsewhere.", "The crystals have begun to react or mix, and the values include that. These atoms have lost at least half of their shortest bonds to their own crystal, and are bonded to the other: 1 O of Ba₂TiO₄ (from Ti to V).", "Alone, the slab of Ba₂TiO₄ has rearranged, moving an atom of Ba by 1.3 Å. Its bare levels are that slab's, and the work is measured against it."]}, "run_times": ["structure search with the learned potential PET-MAD and D3 (156 atoms): 314 s on 16 vCPUs (AMD EPYC).", "r²SCAN+rVV10 potentials and edges of a bulk crystal in our DFT code (28 atoms): 15 s on 16 vCPUs (AMD EPYC).", "HSE06 band edges of a bulk crystal in our DFT code (28 atoms): 9 s on 60 vCPUs (AMD EPYC).", "r²SCAN+rVV10 relaxation of a slab in our DFT code, 3 runs (72 to 156 atoms): 31 to 811 s each on 16 vCPUs (AMD EPYC).", "r²SCAN+rVV10 single point of a slab in our DFT code (156 atoms): 231 s on 60 vCPUs (Intel Xeon).", "r²SCAN+rVV10 single point of a slab in our DFT code, 2 runs (72 to 84 atoms): 42 to 101 s each on 16 vCPUs (Intel Xeon)."]}